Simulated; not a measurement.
{"material": "Fm-3m Al(110) on Pnma LaScO₃(100)", "family": "metals on semiconductors and insulators", "design": {"substrate": "LaScO3", "film": "Al", "fit": 1}, "method": "One abrupt interface between two stoichiometric slabs in vacuum, at 0 K, with the film strained to the substrate. Indices are on the axes of each space group's standard setting. Each crystal was relaxed beforehand in r²SCAN+rVV10 in VASP. The learned potential PET-MAD ranked its faces and endings, and with D3 chose the arrangement, and but for magnetic metals and some other magnets set the film's thinning and inner displacements and each slab's far face, which DFT holds as they are. r²SCAN+rVV10 in our DFT code (PAW, 480 eV, dipole correction) relaxed up to 6 Å on each side of the interface, and the same atoms of each slab alone, for up to three pairs of endings. The values are those of the pair with the highest work of separation less the cost of its two cuts, which is the potential's less what the bare slabs gain in DFT. Band edges are those of the unstrained bulk crystals in HSE06, plus any spin–orbit shift from r²SCAN in VASP, lined up by the atoms' potentials in each slab's middle, and followed to the interface along any field there.", "check_against_measurements": {"summary": "The barriers were compared with published measurements on 249 pairs, whatever face was measured and with a pair's two barriers related by its measured gap, and were 0.45 eV off for electrons and 0.53 for holes (root mean square), with the largest misses on wide gaps. Their differences between two substrates under one metal beat predicting none, though for electrons only narrowly without the gaps of over 5 eV, but those between two metals on one substrate didn't: they were 0.44 eV off against 0.38, though 70% of those measured at 0.2 eV or more had the right sign. The works were compared with those of 62 pairs, mostly from liquid drops on ceramics or glass and then raised by 28% (the median by which the solid metals' calculated surface energies exceed their liquids' measured surface tensions), and were 0.76 J/m² too high on average, most of all on nitrides, SiC and diamond, and their differences were worse than predicting none (1.04 against 0.54 J/m²). The dipole is unchecked. Where two metals' barriers were calculated to differ by 0.65 eV or more, the measured difference was typically a third of that, so a ranking of metals is the calculation's, and may not hold in real contacts. The 25 electron barriers that were calculated at 0.6 eV or less, with 1.5 eV or more for holes, were 0.5 eV too low on average. About a fifth of the library was added after this comparison: most of its magnets, ordered alloys and semimetals, every crystal of over 24 atoms, and those with Pr, Nd or a noble gas. Eleven electron barriers with those metals, seven of them Cr's, were then 0.77 eV off, or 0.43 without Cr on BN, which was 2.2 eV too low. Three more were stopped unfinished.", "properties": {"electron barrier": {"bar": "missed, with an error in a change of substrate of 0.63 eV, against a bar of 0.40 and 1.31 for predicting no change", "least_change_taken_as_resolved": "0.65 eV"}, "hole barrier": {"bar": "missed, with an error in a change of substrate of 0.80 eV, against a bar of 0.40 and 1.71 for predicting no change", "least_change_taken_as_resolved": "0.8 eV"}}, "failed": {"a barrier's change between two metals on one substrate": "an error of 0.44 eV, against a bar of 0.40 and 0.38 for predicting no change", "work of separation": "an error in a change of 1.04 J/m², against a bar of 0.45 and 0.54 for predicting no change"}}, "known_limit": "Against measurements of liquid metals on crystals with a gap, this method's works of separation did worse than predicting no change. They are those of ideal, clean faces, and can be many times the measured ones, above all on diamond, SiC and nitrides.", "warnings": ["Nothing tests how far the two crystals would react in time, or whether this interface could be grown. Other faces, endings or oxygen contents can give very different values."], "substrate": {"formula": "LaScO3", "space_group": "Pnma", "lattice_lengths_A": [5.786, 8.083, 5.672], "face": "(100)", "cells_in_the_ending": 1, "outer_planes_before_relaxing": "O₂, LaSc₂O at 1.1 Å, LaO at 1.4 Å, O₂ at 2.4 Å", "on_the_relaxed_bare_face": "each element's outermost atom lies at a depth of 0.0 Å for O, 0.7 Å for La and 0.9 Å for Sc", "hse06_gap_eV": 5.84, "r2scan_rvv10_gap_without_spin_orbit_coupling_eV": 4.51, "spin_orbit_coupling_included": true, "bare_ionisation_energy_eV": 6.97, "bare_electron_affinity_eV": 1.13}, "film": {"formula": "Al", "space_group": "Fm-3m", "lattice_lengths_A": [3.978, 3.978, 3.978], "face": "(110)", "cells_in_the_ending": 1, "outer_planes_before_relaxing": "Al, Al at 1.4 Å, Al at 2.8 Å", "note": "The lattice lengths are the unstrained crystal's, and the bare levels the strained film's.", "bare_work_function_eV": 4.24}, "fit": "4 cells of Al(110) on 1 of LaScO₃(100), with [1-10] along [001], in 45.8 Å² and 106 atoms; the film is strained by +1.6% and +0.8% in the plane and −0.7% along its normal", "values": {"electron_barrier_eV": 1.98, "hole_barrier_eV": 3.86, "work_of_separation_J_per_m2": 1.76, "shortest_distance_across_A": 1.78, "interface_dipole_eV": 1.14}, "standard_errors": {}, "definitions": {"electron_barrier_eV": "The substrate's conduction edge less the Fermi level.", "hole_barrier_eV": "The Fermi level less the substrate's valence edge.", "work_of_separation_J_per_m2": "The energy to part the interface into two relaxed slabs, with the film still strained.", "shortest_distance_across_A": "The shortest distance between an atom of the substrate and one of the film.", "interface_dipole_eV": "How far joining raises the film's levels against the substrate's, from where a common vacuum level puts them."}, "search": ["the learned potential PET-MAD, with D3's dispersion, relaxed 32 placings, and has a work of separation of 1.83 J/m² for this one", "LaScO₃ ends, before relaxing and in one cell of its face, in O₂, LaSc₂O at 1.1 Å, LaO at 1.4 Å, O₂ at 2.4 Å"], "other_endings": [], "bonding": "shortest distance across 1.78 Å (Al–O, the film's atom first); contacts within 1.17 times their covalent radii and 0.7 Å of both atoms' shortest: Al–O 4.4 per nm² at 1.78 Å, Al–Sc 4.4 per nm² at 3.18 Å, Al–La 6.5 per nm² at 3.71–3.75 Å", "structure": {"cell_A": [[5.672, 0.0, 0.0], [0.0, 8.083, 0.0], [0.0, 0.0, 46.08]], "symbols": "O O La O Sc Sc O La O O O O La O Sc Sc O La O O O O La O Sc Sc O La O O O O La O Sc Sc O La O O O O La O Sc Sc O La O O O O La O Sc Sc O La O O O O La O Sc Sc O La O O Al Al Al Al Al Al Al Al Al Al Al Al Al Al Al Al Al Al Al Al Al Al Al Al Al Al Al Al Al Al Al Al Al Al Al Al", "substrate_atoms": 70, "positions_from_the_learned_potential_A": [[3.72, 3.93, 7.02], [3.72, 0.12, 7.02], [2.95, 6.07, 7.73], [0.51, 2.02, 7.65], [5.5, 0.1, 7.96], [5.5, 3.95, 7.95], [5.27, 6.06, 8.03], [2.81, 2.03, 8.05], [1.64, 4.44, 9.05], [1.64, 7.68, 9.05], [4.56, 3.64, 9.67], [4.56, 0.4, 9.67], [0.1, 6.06, 10.5], [2.28, 2.02, 10.57], [2.81, 0.01, 10.76], [2.81, 4.03, 10.76], [3.38, 6.06, 10.89], [5.62, 2.02, 11.07], [1.16, 4.47, 11.96], [1.16, 7.66, 11.96], [3.99, 3.61, 12.49], [3.99, 0.43, 12.49], [2.77, 6.06, 13.42], [0.56, 2.02, 13.48], [0.0, 0.0, 13.67], [0.0, 4.04, 13.67], [5.11, 6.06, 13.86], [2.9, 2.02, 13.92], [1.68, 4.47, 14.85], [1.68, 7.66, 14.85], [4.52, 3.61, 15.38], [4.52, 0.43, 15.38], [0.06, 6.06, 16.31], [2.27, 2.02, 16.37], [2.84, 0.0, 16.56], [2.84, 4.04, 16.56], [3.4, 6.06, 16.75], [5.61, 2.02, 16.82], [1.16, 4.47, 17.74], [1.16, 7.66, 17.74], [3.99, 3.61, 18.27], [3.99, 0.43, 18.27], [2.77, 6.06, 19.2], [0.56, 2.02, 19.27], [0.0, 0.0, 19.45], [0.0, 4.04, 19.45], [5.11, 6.06, 19.64], [2.9, 2.02, 19.71], [1.68, 4.47, 20.64], [1.68, 7.66, 20.64], [4.52, 3.64, 21.18], [4.52, 0.4, 21.18], [0.04, 6.06, 22.07], [2.3, 2.02, 22.14], [2.83, 0.0, 22.34], [2.83, 4.04, 22.34], [3.36, 6.06, 22.57], [5.63, 2.02, 22.56], [1.1, 4.4, 23.45], [1.1, 7.72, 23.45], [3.92, 3.63, 24.13], [3.92, 0.41, 24.13], [2.85, 6.06, 24.98], [0.47, 2.02, 24.98], [0.02, 8.03, 25.14], [0.02, 4.09, 25.14], [5.16, 6.06, 25.14], [2.79, 2.02, 25.51], [1.79, 4.24, 26.21], [1.79, 7.87, 26.21], [1.69, 4.04, 39.06], [3.11, 2.02, 37.78], [1.69, 8.08, 36.31], [3.11, 2.02, 34.96], [1.69, 4.04, 33.53], [3.11, 2.02, 32.13], [1.69, 4.04, 30.8], [3.03, 2.02, 29.26], [1.63, 4.14, 27.98], [1.69, 8.08, 39.06], [3.11, 6.06, 37.78], [1.69, 4.04, 36.31], [3.11, 6.06, 34.96], [1.69, 8.08, 33.53], [3.12, 6.06, 32.12], [1.69, 8.08, 30.8], [3.09, 6.06, 29.32], [1.63, 7.98, 27.98], [4.52, 4.04, 39.06], [0.27, 2.02, 37.78], [4.53, 8.08, 36.31], [0.27, 2.02, 34.96], [4.53, 4.04, 33.53], [0.26, 2.02, 32.13], [4.52, 4.01, 30.76], [0.3, 2.02, 29.31], [4.49, 3.98, 28.09], [4.52, 8.08, 39.06], [0.27, 6.06, 37.78], [4.53, 4.04, 36.31], [0.27, 6.06, 34.96], [4.53, 8.08, 33.53], [0.26, 6.06, 32.12], [4.52, 0.03, 30.76], [0.24, 6.06, 29.34], [4.49, 0.05, 28.09]], "relaxed_positions_A": [[3.72, 3.93, 7.02], [3.72, 0.12, 7.02], [2.95, 6.07, 7.73], [0.51, 2.02, 7.65], [5.5, 0.1, 7.96], [5.5, 3.95, 7.95], [5.27, 6.06, 8.03], [2.81, 2.03, 8.05], [1.64, 4.44, 9.05], [1.64, 7.68, 9.05], [4.56, 3.64, 9.67], [4.56, 0.4, 9.67], [0.1, 6.06, 10.5], [2.28, 2.02, 10.57], [2.81, 0.01, 10.76], [2.81, 4.03, 10.76], [3.38, 6.06, 10.89], [5.62, 2.02, 11.07], [1.16, 4.47, 11.96], [1.16, 7.66, 11.96], [3.99, 3.61, 12.49], [3.99, 0.43, 12.49], [2.77, 6.06, 13.42], [0.56, 2.02, 13.48], [0.0, 0.0, 13.67], [0.0, 4.04, 13.67], [5.11, 6.06, 13.86], [2.9, 2.02, 13.92], [1.68, 4.47, 14.85], [1.68, 7.66, 14.85], [4.52, 3.61, 15.38], [4.52, 0.43, 15.38], [0.06, 6.06, 16.31], [2.27, 2.02, 16.37], [2.84, 0.0, 16.56], [2.84, 4.04, 16.56], [3.4, 6.06, 16.75], [5.61, 2.02, 16.82], [1.16, 4.47, 17.74], [1.16, 7.66, 17.74], [3.99, 3.61, 18.27], [3.99, 0.43, 18.27], [2.77, 6.06, 19.2], [0.56, 2.02, 19.27], [0.0, 0.0, 19.45], [0.0, 4.04, 19.45], [5.11, 6.06, 19.64], [2.9, 2.02, 19.71], [1.68, 4.47, 20.64], [1.68, 7.66, 20.64], [4.51, 3.64, 21.17], [4.51, 0.41, 21.17], [0.04, 6.06, 22.11], [2.3, 2.02, 22.15], [2.83, 0.0, 22.34], [2.83, 4.04, 22.34], [3.34, 6.06, 22.54], [5.63, 2.02, 22.58], [1.12, 4.38, 23.45], [1.12, 7.74, 23.45], [3.93, 3.64, 24.12], [3.93, 0.4, 24.12], [2.86, 6.06, 24.98], [0.46, 2.02, 24.98], [0.02, 8.03, 25.14], [0.02, 4.09, 25.14], [5.17, 6.06, 25.06], [2.79, 2.02, 25.5], [1.78, 4.25, 26.22], [1.78, 7.87, 26.22], [1.7, 4.04, 39.22], [3.12, 2.02, 37.93], [1.7, 8.08, 36.47], [3.12, 2.02, 35.12], [1.7, 4.04, 33.69], [3.14, 2.02, 32.2], [1.7, 4.03, 30.83], [3.06, 2.02, 29.24], [1.67, 4.14, 27.99], [1.7, 8.08, 39.22], [3.12, 6.06, 37.93], [1.7, 4.04, 36.47], [3.12, 6.06, 35.12], [1.7, 8.08, 33.69], [3.13, 6.06, 32.2], [1.7, 8.1, 30.83], [3.11, 6.06, 29.34], [1.67, 7.98, 27.99], [4.54, 4.04, 39.22], [0.28, 2.02, 37.93], [4.54, 8.08, 36.47], [0.28, 2.02, 35.12], [4.54, 4.04, 33.69], [0.26, 2.02, 32.21], [4.53, 4.02, 30.81], [0.31, 2.02, 29.29], [4.52, 4.03, 28.09], [4.54, 8.08, 39.22], [0.28, 6.06, 37.93], [4.54, 4.04, 36.47], [0.28, 6.06, 35.12], [4.54, 8.08, 33.69], [0.27, 6.06, 32.21], [4.53, 0.02, 30.81], [0.28, 6.06, 29.37], [4.52, 0.01, 28.09]], "largest_force_eV_per_A": 0.007}, "run_times": ["structure search with the learned potential PET-MAD and D3 (106 atoms): 202 s on 16 vCPUs (AMD EPYC).", "r²SCAN+rVV10 potentials and edges of a bulk crystal in our DFT code (20 atoms): 11 s on 16 vCPUs (AMD EPYC).", "HSE06 band edges of a bulk crystal in our DFT code (20 atoms): 10 s on 60 vCPUs (AMD EPYC).", "r²SCAN+rVV10 relaxation of a slab in our DFT code, 3 runs (36 to 106 atoms): 66 to 267 s each on 16 vCPUs (AMD EPYC, Intel Xeon).", "r²SCAN+rVV10 single point of a slab in our DFT code, 3 runs (36 to 106 atoms): 20 to 153 s each on 16 vCPUs (AMD EPYC)."]}